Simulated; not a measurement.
{"formula": "Sr2AuF6", "space_group": "Cmce", "property": "phonon spectrum", "method": {"name": "harmonic phonons by finite displacements in r²SCAN", "program": "The DFT code for the forces and phonopy 4.13 for the interpolation, with our own scripts for the force constants and sums", "known_error": "In our tests of r²SCAN on magnetic insulators, mostly with a U, the highest optical frequency at Γ, without any longitudinal shift, was typically 1% from the measured one and at worst 35% (17 crystals), and the entropy, which lacks the spins' part, up to 22% too low (4)."}, "notes": ["The force constants are from frozen waves at 6 distinct wavevectors, on a superlattice that is at least 11 Å across.", "The LO–TO splitting is from Born charges and ε∞ found by perturbation theory with PBEsol+U, on the crystal as relaxed in PBEsol+U, with a U of 2.5 eV on Au, so the longitudinal modes and the highest frequency are less sure than the rest.", "The optical frequencies at Γ are without the shift of the longitudinal modes.", "The sums over the modes are given whether or not the crystal survives to each temperature, and leave out anharmonicity, thermal expansion and the spins' part.", "An instability between the calculated wavevectors could be missed, as could a weak one to a uniform strain.", "The Debye temperature is that of a Debye spectrum with the same mean frequency, and can lie far from the usual one, which rests on the sound waves.", "The dispersion's lines are in the reciprocal axes of the conventional cell, and run from Γ up to the wave that doubles the primitive cell. A point with * is interpolated, which is least sure for the lowest branches, and can make a real mode imaginary. At ζ = 0 the longitudinal modes have their shift for that direction.", "Wavevectors q are in the reciprocal axes of the conventional cell.", "The values leave out spin–orbit coupling.", "The remaining notes are on the crystal's structure and ground state.", "With spin–orbit coupling a gap in r²SCAN is usually too narrow, so it needn't be nearer the real one than the gap without.", "r²SCAN can choose the wrong magnetic order, or give one to a crystal that really has none."], "caution": "The crystal's structure or ground state is in some doubt; see the notes after the results.", "structure": {"cell": {"a": 17.126, "b": 5.802, "c": 5.798}, "sites": [["Sr", "8d", 0.3337, 0, 0], ["Au", "4a", 0, 0, 0], ["F", "8e", 0.25, 0.2428, 0.25], ["F", "16g", 0.0887, 0.1785, 0.821]], "relaxed_in": "r²SCAN", "starting_structure": "a guess, made by putting other elements into another crystal's structure, and relaxing or resizing it with learned potentials"}, "values": {"has_imaginary_modes": false, "highest_frequency_cm-1": 484, "optical_frequencies_at_gamma_cm-1": [72, 74, 78, 83, 83, 84, 91, 114, 115, 116, 116, 137, 137, 138, 147, 153, 163, 165, 168, 178, 178, 188, 191, 193, 193, 202, 210, 215, 218, 218, 228, 234, 234, 257, 257, 259, 259, 270, 280, 284, 288, 294, 309, 334, 336, 406, 408, 409, 449, 459, 466], "highest_longitudinal_frequency_at_gamma_cm-1": 480, "frequencies_at_zone_boundary_cm-1": {"q = (1, 0, 0)": [43, 43, 44, 44, 72, 74, 79, 83, 90, 92, 97, 115, 116, 117, 120, 140, 146, 155, 160, 165, 171, 173, 181, 181, 185, 189, 194, 194, 195, 212, 216, 216, 229, 230, 231, 240, 242, 257, 257, 257, 272, 284, 290, 297, 301, 333, 336, 376, 406, 408, 412, 458, 466, 484], "q = (0, 0, 1/2)": [56, 56, 60, 60, 67, 67, 91, 91, 104, 104, 109, 109, 122, 122, 142, 142, 144, 144, 155, 155, 166, 166, 177, 177, 181, 181, 206, 206, 222, 222, 222, 222, 228, 228, 235, 235, 255, 255, 258, 258, 264, 264, 296, 296, 329, 329, 330, 330, 420, 420, 427, 427, 461, 461], "q = (1/2, 1/2, 0)": [58, 58, 60, 60, 70, 70, 89, 89, 98, 98, 106, 106, 128, 128, 139, 139, 148, 148, 154, 154, 165, 165, 179, 179, 183, 183, 195, 195, 222, 222, 224, 224, 231, 231, 247, 247, 252, 252, 257, 257, 267, 267, 294, 294, 319, 319, 334, 334, 420, 420, 427, 427, 461, 461], "q = (1, 0, 1/2)": [58, 58, 63, 63, 70, 70, 91, 91, 92, 92, 101, 101, 138, 138, 140, 140, 145, 145, 154, 154, 163, 163, 177, 177, 188, 188, 201, 201, 220, 220, 224, 224, 224, 224, 235, 235, 252, 252, 265, 265, 285, 285, 291, 291, 314, 314, 331, 331, 421, 421, 427, 427, 460, 460], "q = (1/2, 1/2, 1/2)": [62, 62, 64, 64, 78, 78, 81, 81, 85, 85, 88, 88, 112, 112, 129, 129, 157, 157, 165, 165, 175, 175, 195, 195, 195, 195, 216, 216, 228, 228, 231, 231, 236, 236, 247, 247, 253, 253, 257, 257, 267, 267, 282, 282, 299, 299, 342, 342, 411, 411, 425, 425, 459, 459]}, "dispersion_cm-1": {"(ζ, 0, 0)": {"ζ = 0": [0, 0, 0, 72, 74, 78, 83, 83, 84, 91, 114, 115, 116, 116, 137, 137, 140, 147, 153, 165, 168, 176, 178, 188, 188, 191, 193, 193, 202, 210, 215, 218, 218, 229, 234, 234, 257, 257, 259, 259, 270, 280, 284, 294, 309, 334, 336, 374, 406, 408, 409, 459, 466, 480], "ζ = 1/2*": [21, 22, 44, 65, 65, 73, 73, 87, 91, 92, 115, 116, 117, 117, 117, 142, 143, 154, 159, 160, 170, 174, 179, 185, 189, 190, 192, 194, 199, 211, 215, 217, 224, 229, 233, 236, 249, 257, 257, 258, 271, 284, 288, 296, 303, 334, 336, 375, 407, 407, 411, 459, 466, 482], "ζ = 1": [43, 43, 44, 44, 72, 74, 79, 83, 90, 92, 97, 115, 116, 117, 120, 140, 146, 155, 160, 165, 171, 173, 181, 181, 185, 189, 194, 194, 195, 212, 216, 216, 229, 230, 231, 240, 242, 257, 257, 257, 272, 284, 290, 297, 301, 333, 336, 376, 406, 408, 412, 458, 466, 484]}, "(0, ζ, 0)": {"ζ = 0": [0, 0, 0, 72, 76, 78, 83, 84, 86, 91, 114, 115, 116, 116, 137, 137, 138, 147, 156, 163, 165, 168, 178, 178, 188, 191, 193, 195, 202, 210, 215, 218, 229, 234, 234, 237, 257, 259, 259, 270, 280, 284, 288, 294, 309, 322, 334, 336, 408, 409, 442, 449, 459, 466], "ζ = 1/2*": [56, 59, 59, 63, 67, 73, 86, 92, 94, 98, 106, 109, 122, 137, 137, 139, 144, 152, 154, 154, 158, 173, 177, 182, 182, 183, 193, 197, 219, 223, 223, 225, 225, 239, 247, 248, 250, 252, 260, 260, 261, 275, 287, 298, 316, 324, 329, 338, 421, 422, 426, 427, 460, 461], "ζ = 1": [43, 43, 44, 44, 72, 74, 79, 83, 90, 92, 97, 115, 116, 117, 120, 140, 146, 155, 160, 165, 171, 173, 181, 181, 185, 189, 194, 194, 195, 212, 216, 216, 229, 230, 231, 240, 242, 257, 257, 257, 272, 284, 290, 297, 301, 333, 336, 376, 406, 408, 412, 458, 466, 484]}, "(0, 0, ζ)": {"ζ = 0": [0, 0, 0, 73, 74, 78, 83, 84, 85, 91, 114, 115, 116, 116, 137, 138, 142, 147, 153, 163, 167, 168, 178, 178, 188, 191, 193, 193, 210, 215, 217, 218, 218, 229, 234, 234, 257, 258, 259, 270, 280, 284, 288, 294, 309, 328, 334, 336, 406, 409, 443, 449, 459, 466], "ζ = 1/4*": [31, 32, 52, 69, 70, 80, 90, 91, 93, 95, 101, 106, 120, 121, 131, 137, 150, 153, 159, 163, 164, 165, 178, 182, 183, 188, 198, 200, 205, 214, 218, 222, 227, 232, 234, 238, 245, 259, 264, 264, 265, 278, 291, 302, 312, 328, 334, 336, 410, 413, 439, 439, 460, 463], "ζ = 1/2": [56, 56, 60, 60, 67, 67, 91, 91, 104, 104, 109, 109, 122, 122, 142, 142, 144, 144, 155, 155, 166, 166, 177, 177, 181, 181, 206, 206, 222, 222, 222, 222, 228, 228, 235, 235, 255, 255, 258, 258, 264, 264, 296, 296, 329, 329, 330, 330, 420, 420, 427, 427, 461, 461]}}, "density_of_states": {"bin_width_cm-1": 25, "percent_of_modes": [0, 2, 8, 9, 7, 6, 9, 9, 8, 10, 9, 5, 3, 4, 0, 0, 5, 2, 4, 0]}, "mean_frequency_cm-1": 212, "mean_frequency_by_element_cm-1": {"Sr": 145, "Au": 109, "F": 251}, "debye_temperature_of_the_mean_frequency_K": 406, "widest_gap_cm-1": 30, "branch_groups": [{"branches": 48, "range_cm-1": [0, 376], "kinetic_energy_percent": {"F": 64, "Sr": 25, "Au": 12}}, {"branches": 6, "range_cm-1": [406, 484], "kinetic_energy_percent": {"F": 92}}], "zero_point_energy_meV_per_atom": 39.4, "vibrational_free_energy_meV_per_atom": {"50 K": 39, "100 K": 36, "200 K": 20, "298 K": -6, "600 K": -127, "1000 K": -346}, "vibrational_entropy_J_per_K_mol_atoms": {"50 K": 2.9, "100 K": 9.3, "200 K": 21.0, "298 K": 29.6, "600 K": 46.1, "1000 K": 58.6}, "isochoric_heat_capacity_J_per_K_mol_atoms": {"50 K": 5.7, "100 K": 13.1, "200 K": 20.2, "298 K": 22.5, "600 K": 24.3, "1000 K": 24.7}, "isochoric_specific_heat_at_298_K_J_per_g_K": 0.416, "mean_on_site_force_constant_N_per_m": {"Sr": 128, "Au": 250, "F": 83}, "rms_displacement_along_one_axis_at_298_K_Å": {"Sr": 0.089, "Au": 0.091, "F": 0.12}, "rms_displacement_along_one_axis_at_0_K_Å": {"Sr": 0.04, "Au": 0.034, "F": 0.067}, "rms_displacement_by_axis_at_298_K_Å": {"Sr": {"a": 0.091, "b": 0.087, "c": 0.087}, "Au": {"a": 0.079, "b": 0.097, "c": 0.097}, "F": {"a": 0.12, "b": 0.12, "c": 0.12}}}, "ground_state": {"method": "r²SCAN", "program": "dft", "energy_above_hull_meV_per_atom": 40, "magnetic_order": "antiferromagnetic", "kind_of_order_is_decided_in_this_method": false}, "notes_on_the_results": {"notes": ["The zone's boundary is listed only where a wave doubles the cell. The softest mode there has 68% of its kinetic energy on Au, 21% on F and 11% on Sr, and moves the atoms mostly along c. Au moves furthest.", "The forces are those of its calculated antiferromagnetic order at 0 K.", "The remaining notes are on the crystal's structure and ground state.", "The magnetic order is undecided, since the lowest states are too close to rank with confidence.", "Without a U, the gap in r²SCAN of a compound with moments on an open d shell can be several times too narrow."]}, "run_times": {"this_property": ["r²SCAN single point, 72 runs (spin-polarised): from 12 s (18 atoms, 96 k-points) to 2.5 min (36 atoms, 48 k-points) on 16 vCPUs, summing to 90 min.", "PBEsol+U single point, 4 runs (18 atoms, spin-polarised): from 12 s (24 k-points, light settings) to 37 s (36 k-points) on 4 vCPUs (Intel Xeon), summing to 88 s.", "PBEsol+U single point (18 atoms, 160 k-points, spin-polarised): 20 s on 16 vCPUs (Intel Xeon).", "PBEsol+U search for the lowest filling of the orbitals, 2 runs (18 atoms, 15 k-points, spin-polarised, light settings): 17 to 21 s each on 4 vCPUs (Intel Xeon).", "PBEsol+U relaxation (18 atoms, 36 k-points, spin-polarised, 5 steps): 16 s on 16 vCPUs (Intel Xeon).", "PBEsol+U single point with band energies, 2 runs (18 atoms, 160 k-points, spin-polarised): 26 s (bands at 93 k-points) and 32 s (bands at 59 k-points) on 16 vCPUs.", "PBEsol+U DFPT permittivity and Born charges with their ground state (18 atoms, 75 k-points, further k-points of its own for the field's response, spin-polarised): 94 s on 16 vCPUs (Intel Xeon).", "phonopy, phonon spectrum and thermal properties from given force constants (18 atoms): 10 s on 4 vCPUs (Intel Xeon).", "phonopy, phonon density of states from given force constants (18 atoms): 4 s on 4 vCPUs (Intel Xeon).", "phonopy, phonon dispersion from given force constants (18 atoms): 1 s on 4 vCPUs (Intel Xeon).", "Together these used 25 vCPU-hours."]}}